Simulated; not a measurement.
{"formula": "PaSe2S", "space_group": "P2_1/m", "property": "plasma frequency and Fermi velocity", "method": {"name": "r²SCAN+rVV10", "program": "The DFT code and BoltzTraP2 26.3.1", "known_error": "In our tests on 28 metals, its plasma frequencies missed the measured ones by 13% in the median and were mostly too high, most of all in the magnets Fe and FeSn, at 1.7 and 2.6 times the measured."}, "notes": ["BoltzTraP2 interpolated the bands from 2189 irreducible k-points. The sums over the Fermi surface are at 300 K, without spin–orbit coupling. The plasma frequency is Drude's, unscreened. All electrons are taken to have one mean free path λ, which isn't calculated. Correlations that make electrons heavier are left out.", "In reality an actinide's 5f bands are much changed by spin–orbit coupling and by correlation, which are left out, so these figures are only a rough guide wherever those bands reach the Fermi level.", "These are the figures of the magnetic order that is given, and can change much with that order.", "The remaining notes are on the crystal's structure and ground state.", "Few compounds of Pa have been made, so a missing competing phase is likelier than usual."], "caution": "Some of these results are doubtful; see the notes after them.", "values": {"plasma_frequency_eV": 2.75, "rms_fermi_velocity_1e5_m_per_s": 3.69, "resistivity_times_mean_free_path_1e-16_ohm_m2": 34.0, "lowest_plasma_frequency_eV": 0.18, "highest_plasma_frequency_eV": 4.64, "resistivity_times_mean_free_path_along_best_axis_1e-16_ohm_m2": 13.8, "resistivity_times_mean_free_path_along_worst_axis_1e-16_ohm_m2": null, "spin_polarisation_of_current_percent": -44}, "structure": {"cell": {"a": 5.405, "b": 3.978, "c": 9.178, "beta": 98.5}, "sites": [["Pa", "2e", 0.2095, 0.25, 0.3388], ["Se", "2e", 0.0867, 0.25, 0.8283], ["Se", "2e", 0.5793, 0.25, 0.8293], ["S", "2e", 0.7375, 0.25, 0.4511]], "relaxed_in": "r²SCAN+rVV10", "starting_structure": "a guess, made by putting other elements into another crystal's structure, and relaxing or resizing it with learned potentials"}, "ground_state": {"method": "r²SCAN+rVV10", "program": "dft", "energy_above_hull_meV_per_atom": 0, "magnetic_order": "ferromagnetic", "kind_of_order_is_decided_in_this_method": false}, "notes_on_the_results": {"notes": ["The plasma frequency is 4.64 eV along a, 1.08 along b and 0.18 normal to the ab plane, with a root mean square of 2.75.", "The resistivity times λ is 13.8 × 10⁻¹⁶ Ω m² along a, 63.1 along b and 5900 normal to the ab plane, with a harmonic mean of 34.0. A product of over 999 isn't given as a value, since it is only rough, and the k-mesh's noise can make it far too low.", "The mean plasma frequency is 1.45 eV for the majority spin and 2.34 eV for the minority spin, which add in squares. In these sums the two spins have 0.43 and 0.09 states per eV and atom, with root-mean-square velocities of 2.15 and 7.41 × 10⁵ m/s. With one relaxation time, the current's spin polarisation is 44%, in favour of the minority spin.", "A plasma frequency under 0.2 eV may be mostly the k-mesh's noise.", "Its free electrons move almost only along one direction. Such a metal often opens a gap by a Peierls distortion, which needs a larger cell or less symmetry than the relaxation allows.", "The remaining notes are on the crystal's structure and ground state.", "The magnetic order is undecided, since the lowest states are too close to rank with confidence. DFT often gives a metal weak moments that the real one lacks, so this one's may not be real."]}, "run_times": {"this_property": ["r²SCAN+rVV10 single point with band energies, 9 runs (8 atoms, 448 k-points, spin-polarised): from 20 s (bands at 116 k-points) to 66 s (bands at 730 k-points) on 16 vCPUs, summing to 5.8 min.", "BoltzTraP2, band interpolation and Boltzmann transport, 4 runs (8 atoms): from 10 s (12 bands, 116 irreducible k-points) to 41 s (13 bands, 2,189 irreducible k-points) on 4 vCPUs (AMD EPYC), summing to 75 s.", "Together these used 98 vCPU-minutes."]}}